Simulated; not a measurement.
{"title": "Electromigration barriers: the divacancy in Al3Ir", "crystal": {"formula": "Al3Ir", "structure": "space group P6_3/mmc", "space group": "P6_3/mmc (194)", "r²SCAN conventional cell's edges in Å, and its angles": [4.272, 4.272, 7.746, 90.0, 90.0, 120.0]}, "method": "Plane-wave PAW DFT in our DFT code, in a periodic cell of 192 sites, at the perfect crystal's lattice at 0 K, with no spin–orbit coupling or zero-point energy. The learned potential PET-MAD proposed the starting structures, and gives none of the values. Structures and vibrations are r²SCAN's, without spin, with 0.25 eV of Gaussian smearing and k-points about 0.25 Å⁻¹ apart. Energies are single points on an interpolated mesh that is three times as fine, extrapolated from 0.15 eV of smearing to none, each with a search for lower electronic and magnetic states at 0.41 Å⁻¹. PBEsol and RPBE take those structures, scaled to their own volumes of the crystal. The smooth cutoff's middle is 570 eV in r²SCAN and 360 eV in the others. Each energy is corrected to zero pressure, by r²SCAN's stress and bulk modulus. In our usual cell, of 144 sites, the defect came too near its own image, so the whole search was repeated in this wider one. Forms or routes that had seemed lower in a narrower cell were then tried in this one by DFT, where they fitted, which gave nothing lower by over 0.03 eV (in runs that aren't listed here). The runs below include every cell's, and our tests of size began from the usual cells. The chemical potentials, and the isolated defects of its binding energy, come from a bulk cell of 144 sites. The vibrations of form 4, form 3, form 5 and form 2 were run separately, in 132 minutes on an H100, and aren't among its listed runs.", "lab_check": "This method missed its lab check. The main method differed from the measured values of 12 energies of vacancies' formation and migration by 12% on average; 5 elements' activation energies of self-diffusion by 3% on average; 5 elements' diffusion coefficients at high temperatures by a factor of 6.9 on average (all too low); 7 tracers' activation energies in compounds by 27% on average (5 too high); and 4 tracers' diffusion coefficients in compounds by a factor of 110 on average (all too low). Those are in Al, Co, Cu, Mo, MoSi2, Ni2Si, Ni3Al, NiAl, TiAl and W, and we found no firm value for Ru, Rh or Ir. Only the compounds' tracers were outside our limits. Compounds were taken as exactly stoichiometric, though a slight excess of one element can move their energies by more than these misses.", "our_tests": "In r²SCAN, in five or six crystals of high symmetry, cells of over twice the size moved 24 single defects' formation energies by 2% on average (0.13 eV at most), and 10 vacancies' barriers by 2% (0.08 eV). One of those cells' 9 searches for an interstitial missed its lowest form, by 0.2 eV. Denser k-points moved such energies by under 1% on average, and prefactors by up to threefold. A second search, on another potential, repeated 20 of 20 defects' barriers, and VASP's single points differed on 13 by under 1% on average (0.04 eV at most). A search can still miss a lower form or route. ", "about": "As this defect travels it carries 1 Al atom the other way and 1 Ir atom the other way. A migration barrier is the highest saddle of the lowest route found on which the defect advances without end, over the lowest form that has the same atoms, which needn't lie on that route. How much it carries depends on its number too, so the activation energy adds its formation energy, with atoms taken from or given to the bulk. That is an effective energy at 300 °C, with the chemical potentials that the bulk's single defects set at the exact composition. Rates are from classical harmonic transition-state theory, with the forms in equilibrium with each other, and are poor for barriers under about 0.15 eV. All methods use r²SCAN's vibrations of all the free atoms, in which any mode under 1.0 THz counts as that, but for a saddle's unstable one. Diffusion is that of a walk on the listed hops. A hop with no prefactor of its own takes that of r²SCAN's limiting one, and a form with no vibrations of its own takes the entropy of r²SCAN's lowest. The walk's count of parallel paths can be threefold off. The temperatures stand for a working chip, an accelerated test and the hottest step in making its wiring, at zero pressure. The current's force isn't calculated here. Lengths are in Å, volumes in Å³, charges in e and moments in μB. Directions have three indices. Bader charges are rough, and are left out where the program found their basins unstable.", "search": {"about": "The potential tried hops of near atoms of either element into an empty site, and of two in a chain where one alone fell back. The defect had to stay within about 5 Å across, with at most three further misplaced atoms or empty sites. It sought no saddle over 7 eV. r²SCAN screened the likely hops by single points, and refined the lowest routes by climbing-image elastic bands.", "on the potential": {"forms": 112, "elastic bands": 665}, "in r²SCAN": {"single points": 37, "relaxations": 17, "elastic bands": 22}}, "binding energy of form 1 against its parts far apart (Al vacancy and Ir vacancy), in eV, positive if bound": {"r²SCAN": 0.33, "PBEsol": 0.5, "RPBE": 0.48}, "supercell": [[12.8153, -7.3989, 0.0], [0.0, 14.7978, 0.0], [0.0, 0.0, 15.4911]], "perfect crystal, in r²SCAN": {"Al": {"mean Bader charge": 1.98, "mean Bader volume": 6.33}, "Ir": {"mean Bader charge": -5.96, "mean Bader volume": 42.2}}, "forms, with energies over each method's lowest": [{"form": 1, "energy, eV": {"r²SCAN": 0.0, "PBEsol": 0.0, "RPBE": 0.0}, "in r²SCAN": {"parts": [{"part": "Al vacancy", "site's multiplicity and symmetry": "4, 3m.", "neighbours": {"Al": "1 at 1.42, 2 at 2.43, 1 at 2.48, 2 at 2.62, 1 at 2.71", "Ir": "1 at 2.67, 1 at 2.94, 2 at 2.96"}, "neighbours in the perfect cell": {"Ir": "1 at 2.55, 3 at 2.80", "Al": "1 at 2.64, 3 at 2.76, 3 at 2.80"}}, {"part": "Ir vacancy", "neighbours": {"Al": "1 at 1.97, 2 at 2.09, 1 at 2.14, 1 at 2.16, 2 at 2.85, 1 at 2.90, 1 at 2.91, 1 at 2.96, 1 at 3.13"}, "neighbours in the perfect cell": {"Al": "3 at 2.47, 2 at 2.55, 6 at 2.80"}}], "the parts' distances from each other": [6.66], "other atoms far off any site, with that distance": [["Al", 1.34]], "structure": {"elements, in order": "Al143Ir47", "positions": [[-0.0624, 0.02, 2.2064], [0.0392, 0.0938, 5.5763], [2.0845, 1.2999, 0.6946], [1.9428, 1.4894, 3.353], [0.0022, 2.4919, 6.9097], [0.0048, 0.0046, 9.6772], [-0.0116, 0.0176, 13.5374], [0.0261, 2.5096, 12.2169], [2.0944, 1.2782, 8.3622], [2.1478, 1.2344, 10.998], [-0.0621, 2.4218, 14.8268], [6.2992, -3.7, 1.9174], [6.4679, -3.7592, 5.7602], [6.4315, -1.247, 4.4981], [8.5317, -2.5437, 0.6312], [8.5186, -2.5361, 3.2746], [6.446, -1.2651, 7.1225], [6.4142, -3.6907, 9.6721], [6.3917, -3.7194, 13.5595], [6.4062, -1.2372, 12.2411], [8.5758, -2.4666, 8.3604], [8.5556, -2.4556, 10.9967], [6.4079, -1.2415, 14.8778], [4.198, 0.0657, 1.9895], [4.336, -0.0175, 5.845], [4.2798, 2.4133, 4.5027], [6.4072, 1.2237, 0.6319], [6.4269, 1.2178, 3.254], [4.2227, 2.5041, 7.1298], [4.2646, 0.0026, 9.6664], [4.2724, 0.0136, 13.5399], [4.2529, 2.5041, 12.252], [6.4029, 1.2403, 8.3496], [6.3918, 1.2412, 10.9976], [4.2665, 2.4318, 14.88], [2.1401, 4.0306, 1.9422], [2.0695, 3.7085, 5.6034], [2.0348, 6.0697, 4.0236], [4.3656, 4.8706, 0.5898], [4.3332, 4.8765, 3.3136], [2.1308, 6.1544, 6.9921], [2.1417, 3.7074, 9.6921], [2.1215, 3.7487, 13.6852], [2.1311, 6.1679, 12.397], [4.2312, 4.9505, 8.3748], [4.2377, 4.9583, 10.9988], [2.1086, 6.1129, 15.4541], [0.2796, 7.1359, 1.996], [0.0565, 7.4671, 5.7336], [0.0144, 9.9276, 4.5029], [2.1088, 8.6798, 0.5849], [2.1203, 8.6582, 3.3264], [0.0171, 9.8997, 7.1236], [0.0042, 7.3975, 9.6691], [0.0495, 7.3725, 13.6913], [0.019, 9.8287, 12.2455], [2.1371, 8.6106, 8.3683], [2.1371, 8.5947, 10.9921], [-0.0015, 9.9141, 14.8782], [10.5897, -3.8094, 2.1201], [10.7399, -3.6954, 5.5975], [10.6906, -1.2431, 4.4865], [-0.154, 4.8336, 0.6111], [-0.1436, 4.6159, 3.4088], [10.7426, -1.2617, 7.1163], [10.701, -3.6857, 9.6737], [10.6422, -3.7245, 13.5532], [10.7212, -1.2288, 12.2404], [0.0469, 4.9052, 8.3668], [0.0343, 4.9688, 10.9886], [10.6351, -1.2808, 14.8612], [8.5562, -0.0598, 1.9347], [8.6003, 0.0011, 5.8303], [8.589, 2.443, 4.4849], [10.7859, 1.1166, 0.6424], [10.7677, 1.1601, 3.2392], [8.5659, 2.4918, 7.1183], [8.5388, 0.0106, 9.6799], [8.5561, -0.011, 13.5383], [8.5419, 2.4684, 12.2462], [10.6891, 1.2308, 8.349], [10.6812, 1.2381, 10.9984], [8.5974, 2.4255, 14.8957], [6.4645, 3.6898, 1.9614], [6.4022, 3.6643, 5.8124], [6.4374, 6.1405, 4.4921], [8.5631, 4.9287, 0.6275], [8.6259, 4.9217, 3.2696], [6.3416, 6.1621, 7.1165], [6.4003, 3.7172, 9.6744], [6.4284, 3.6754, 13.5721], [6.3597, 6.165, 12.2405], [8.556, 4.974, 8.3453], [8.5294, 4.9435, 10.9877], [6.4363, 6.1502, 14.8663], [4.0188, 7.2338, 1.938], [4.177, 7.3596, 5.6619], [4.2649, 9.8932, 4.5031], [6.341, 8.577, 0.645], [6.3448, 8.6057, 3.2433], [4.2778, 9.8373, 7.1203], [4.2798, 7.4108, 9.6723], [4.2062, 7.3655, 13.6934], [4.253, 9.8264, 12.246], [6.4386, 8.6434, 8.3401], [6.402, 8.6316, 10.9895], [4.2548, 9.8893, 14.8788], [2.0858, 11.0965, 1.9435], [2.1689, 11.1964, 5.8158], [2.1339, -1.1162, 4.4467], [4.2165, -2.4192, 0.6251], [4.2323, -2.4392, 3.2571], [2.1066, -1.1614, 7.1029], [2.1327, 11.0876, 9.6783], [2.1349, 11.1412, 13.5544], [2.1323, -1.2271, 12.2376], [4.2621, -2.4652, 8.3468], [4.275, -2.4791, 10.995], [2.1151, -1.1611, 14.8759], [10.7098, 3.59, 1.8981], [10.6882, 3.7784, 5.7576], [10.7118, 6.4624, 4.3478], [-0.0197, 12.4182, 0.6284], [-0.0358, 12.3593, 3.2696], [10.725, 6.2141, 7.0557], [10.6706, 3.7033, 9.67], [10.6912, 3.6934, 13.5467], [10.6766, 6.1572, 12.2313], [-0.0052, 12.3578, 8.3556], [-0.0039, 12.3177, 10.9932], [10.6597, 6.2013, 14.8528], [8.575, 7.4187, 2.0508], [8.4905, 7.3655, 5.8335], [8.7282, -5.094, 4.3582], [10.6812, -6.1938, 0.817], [11.7827, -5.5365, 3.8861], [8.603, -4.9069, 7.0696], [8.56, 7.4177, 9.6708], [8.5184, 7.3808, 13.5267], [8.524, -4.9308, 12.2413], [10.7239, -6.1386, 8.3889], [10.6856, -6.1566, 11.0136], [8.5304, -5.0103, 14.8745], [0.0641, 2.5339, 1.8081], [2.2599, 1.2317, 5.855], [0.0147, 2.4699, 9.6601], [2.1336, 1.2571, 13.5599], [6.3439, -1.2158, 1.9383], [8.5609, -2.4536, 5.8166], [6.4065, -1.227, 9.6837], [8.5187, -2.4753, 13.5507], [6.4678, 1.2067, 5.8041], [4.2735, 2.4702, 9.7003], [6.4247, 1.2155, 13.5594], [4.3003, 2.5262, 1.9379], [4.2862, 4.8862, 5.859], [2.1477, 6.1745, 9.7057], [4.3142, 4.8945, 13.5213], [0.0245, 9.7436, 1.941], [2.1428, 8.7745, 5.8721], [-0.0123, 9.8657, 9.6864], [2.13, 8.7087, 13.5091], [10.696, -1.2855, 1.9302], [0.0038, 5.0536, 5.8887], [10.6747, -1.2169, 9.6879], [-0.0623, 4.905, 13.5111], [8.5487, 2.3995, 1.9388], [10.7135, 1.2902, 5.7991], [8.5338, 2.4743, 9.688], [10.7068, 1.2136, 13.5663], [6.3862, 6.1568, 1.9337], [8.5036, 4.8953, 5.8159], [6.4166, 6.1851, 9.6827], [8.5524, 4.9136, 13.5421], [4.1871, 9.8223, 1.9405], [6.3255, 8.5735, 5.8009], [4.2813, 9.8746, 9.6891], [6.3648, 8.6025, 13.5501], [2.1139, -1.2593, 1.9158], [4.3538, -2.47, 5.8031], [2.1334, -1.2402, 9.6834], [4.275, -2.4448, 13.5581], [10.6477, 6.0222, 1.8624], [0.0232, 12.3781, 5.8114], [10.6887, 6.1656, 9.6792], [-0.0024, 12.3566, 13.5482], [8.3838, -4.9133, 1.8695], [10.5893, -6.1931, 5.9214], [8.553, -4.9105, 9.6865], [10.6487, -6.1848, 13.5706]]}}}, {"form": 2, "energy, eV": {"r²SCAN": 0.11, "PBEsol": 0.35, "RPBE": 0.24}, "in r²SCAN": {"parts": [{"part": "Al vacancy", "site's multiplicity and symmetry": "4, 3m."}, {"part": "Al vacancy", "site's multiplicity and symmetry": "4, 3m."}, "Al on Ir's site"], "the parts' distances from each other, from an antisite's lattice site": [6.66, 4.98, 2.55], "other atoms far off any site, with that distance": [["Al", 1.19]], "its vibrations' entropy over form 1's, with thermal expansion, in k": -0.3, "its share of these defects at 300 °C": 0.08}}, {"form": 3, "energy, eV": {"r²SCAN": 0.11, "PBEsol": 0.33, "RPBE": 0.21}, "in r²SCAN": {"parts": [{"part": "Al vacancy", "site's multiplicity and symmetry": "4, 3m."}, {"part": "Al vacancy", "site's multiplicity and symmetry": "4, 3m."}, "Al on Ir's site"], "the parts' distances from each other, from an antisite's lattice site": [7.4, 2.55, 7.83], "other atoms far off any site, with that distance": [["Al", 1.35], ["Al", 0.69]], "its vibrations' entropy over form 1's, with thermal expansion, in k": -0.2, "its share of these defects at 300 °C": 0.04}}, {"form": 4, "energy, eV": {"r²SCAN": 0.11, "PBEsol": 0.35, "RPBE": 0.25}, "in r²SCAN": {"parts": [{"part": "Al vacancy", "site's multiplicity and symmetry": "4, 3m."}, {"part": "Al vacancy", "site's multiplicity and symmetry": "4, 3m."}, "Al on Ir's site"], "the parts' distances from each other, from an antisite's lattice site": [4.59, 2.55, 2.8], "other atoms far off any site, with that distance": [["Al", 1.23]], "its vibrations' entropy over form 1's, with thermal expansion, in k": -1.7, "its share of these defects at 300 °C": 0.01}}, {"form": 5, "energy, eV": {"r²SCAN": 0.13, "PBEsol": 0.1, "RPBE": 0.11}, "in r²SCAN": {"parts": [{"part": "Al vacancy", "site's multiplicity and symmetry": "4, 3m."}, "Ir vacancy"], "the parts' distances from each other": [2.8], "other atoms far off any site, with that distance": [["Al", 1.17], ["Al", 0.65]], "its vibrations' entropy over form 1's, with thermal expansion, in k": 0.0, "its share of these defects at 300 °C": 0.03}}, {"form": 6, "energy, eV": {"r²SCAN": 0.29, "PBEsol": 0.46, "RPBE": 0.39}, "in r²SCAN": {"parts": [{"part": "Al vacancy", "site's multiplicity and symmetry": "4, 3m."}, {"part": "Al vacancy", "site's multiplicity and symmetry": "4, 3m."}, "Al on Ir's site"], "the parts' distances from each other, from an antisite's lattice site": [5.09, 2.55, 5.11], "other atoms far off any site, with that distance": [["Al", 0.73]]}}, {"form": 7, "energy, eV": {"r²SCAN": 0.31, "PBEsol": 0.55, "RPBE": 0.41}, "in r²SCAN": {"parts": [{"part": "Al vacancy", "site's multiplicity and symmetry": "4, 3m."}, {"part": "Al vacancy", "site's multiplicity and symmetry": "4, 3m."}, "Al on Ir's site"], "the parts' distances from each other, from an antisite's lattice site": [4.27, 4.98, 2.55], "other atoms far off any site, with that distance": [["Al", 1.35]]}}, {"form": 8, "energy, eV": {"r²SCAN": 1.02, "PBEsol": 0.61, "RPBE": 0.75}, "in r²SCAN": {"parts": ["Ir vacancy", "Ir vacancy", {"part": "Ir on Al's site", "site's multiplicity and symmetry": "4, 3m."}], "the parts' distances from each other, from an antisite's lattice site": [4.59, 2.55, 2.8], "other atoms far off any site, with that distance": [["Al", 0.62]]}}, {"form": 9, "energy, eV": {"r²SCAN": 1.75, "PBEsol": 1.58, "RPBE": 1.54}, "in r²SCAN": {"parts": [{"part": "Al vacancy", "site's multiplicity and symmetry": "4, 3m."}, "Ir vacancy", "Al on Ir's site", {"part": "Ir on Al's site", "site's multiplicity and symmetry": "4, 3m."}], "the parts' distances from each other, from an antisite's lattice site": [4.98, 2.55, 4.59, 4.27, 2.8, 2.8]}}], "hops, with energies likewise": [{"hop": 1, "from form": 1, "to form": 5, "moves": ["Al goes 1.97 Å, from Al's site to Al's site", "Al goes 1.37 Å, from off the sites to Al's site"], "saddle, eV": {"r²SCAN": 0.19, "PBEsol": 0.13, "RPBE": 0.15}}, {"hop": 2, "from form": 5, "to form": 4, "moves": ["Al goes 1.35 Å, from Al's site to Ir's site"], "saddle, eV": {"r²SCAN": 0.2, "PBEsol": 0.25, "RPBE": 0.19}}, {"hop": 3, "from form": 1, "to form": 7, "moves": ["Al goes 1.95 Å along about ⟨001⟩, from Al's site to Ir's site"], "saddle, eV": {"r²SCAN": 0.43, "PBEsol": 0.51, "RPBE": 0.41}}, {"hop": 4, "from form": 5, "to form": 4, "moves": ["Al goes 3.15 Å, from Al's site to Ir's site", "Al goes 1.66 Å, from off the sites to Al's site", "Al goes 1.13 Å, from Al's site to off the sites"], "saddle, eV": {"r²SCAN": 1.98, "PBEsol": 1.85, "RPBE": 1.73}}, {"hop": 5, "from form": 1, "to form": 2, "moves": ["Al goes 2.9 Å, from Al's site to Ir's site", "Al goes 2.48 Å, from Al's site to Al's site", "Al swings aside and back", "Al swings aside and back"], "saddle, eV": {"r²SCAN": 2.05, "PBEsol": 1.91, "RPBE": 1.72}}, {"hop": 6, "from form": 1, "to form": 1, "moves": ["Al goes 3.98 Å along about ⟨010⟩, from Al's site to Al's site", "Al goes 2.46 Å, from Al's site to Al's site", "Al goes 2.4 Å, from Al's site to Al's site", "Al goes 1.46 Å, from off the sites to Al's site", "Al goes 1.46 Å, from Al's site to off the sites"], "saddle, eV": {"r²SCAN": 1.95, "PBEsol": 1.69, "RPBE": 1.5}}, {"hop": 7, "from form": 1, "to form": 1, "moves": ["Al goes 4.29 Å along about ⟨100⟩, from Al's site to Al's site", "Al goes 1.44 Å along about ⟨-221⟩, from Al's site to off the sites", "Al goes 1.44 Å, from off the sites to Al's site", "Al swings aside and back"], "saddle, eV": {"r²SCAN": 1.94, "PBEsol": 1.73, "RPBE": 1.59}}, {"hop": 8, "from form": 5, "to form": 2, "moves": ["Al goes 5.13 Å, from Al's site to Ir's site", "Al goes 1.61 Å, from off the sites to Al's site", "Al goes 1.17 Å along about ⟨2-21⟩, from Al's site to off the sites", "Al swings aside and back", "Al swings aside and back"], "saddle, eV": {"r²SCAN": 2.71, "PBEsol": 2.52, "RPBE": 2.24}}, {"hop": 9, "from form": 5, "to form": 8, "moves": ["Ir goes 2.1 Å along about ⟨001⟩, from Ir's site to Al's site", "Al swings aside and back", "Al swings aside and back", "Al goes 1.07 Å, from off the sites to Al's site"], "saddle, eV": {"r²SCAN": 3.14, "PBEsol": 2.86, "RPBE": 2.71}}, {"hop": 10, "from form": 9, "to form": 7, "moves": ["Ir goes 2.57 Å along about ⟨2-21⟩, from Al's site to Ir's site", "Al goes 2.49 Å along about ⟨001⟩, from Ir's site to Al's site", "Al goes 2.11 Å, from Al's site to Al's site", "Al goes 1.89 Å along about ⟨001⟩, from Al's site to Ir's site", "Al goes 1.36 Å, from Al's site to off the sites"], "saddle, eV": {"r²SCAN": 3.31, "PBEsol": 2.97, "RPBE": 2.75}, "r²SCAN Vineyard prefactor from form 1, THz": 11.0, "note": "To within 0.15 Å, its saddle is also that of hop 11, and they share its rate in the diffusion."}, {"hop": 11, "from form": 9, "to form": 7, "moves": ["Ir goes 2.76 Å, from Al's site to Ir's site", "Al goes 2.44 Å along about ⟨001⟩, from Ir's site to Al's site", "Al goes 2.41 Å along about ⟨001⟩, from Al's site to Ir's site", "Al goes 2.11 Å, from Al's site to Al's site", "Al swings aside and back"], "saddle, eV": {"r²SCAN": 3.31, "PBEsol": 2.97, "RPBE": 2.75}, "r²SCAN Vineyard prefactor from form 1, THz": 11.0, "note": "To within 0.15 Å, its saddle is also that of hop 10, and they share its rate in the diffusion."}, {"hop": 12, "from form": 5, "to form": 8, "moves": ["Ir goes 3.22 Å, from Ir's site to Al's site", "Al goes 1.64 Å, from off the sites to Al's site", "Al swings aside and back"], "saddle, eV": {"r²SCAN": 3.77, "PBEsol": 3.16, "RPBE": 3.01}, "r²SCAN Vineyard prefactor from form 1, THz": 930.0}], "directions": {"in the basal plane": {"the hops in one period of r²SCAN's route, each in some orientation and sense": [11, 3, 7, 3, 10], "limiting hop": {"r²SCAN": 11, "PBEsol": 10, "RPBE": 10}, "migration barrier, eV": {"r²SCAN": 3.31, "PBEsol": 2.97, "RPBE": 2.75, "spread": "0.56 eV, or 19% of their mean size"}, "r²SCAN migration volume": 7.7, "rates": {"r²SCAN unstable mode, i THz": 1.8, "r²SCAN Vineyard prefactor from form 1, in the fixed cell, THz": 11.0, "prefactor with thermal expansion, as used, THz": 170.0, "prefactor in a method with another limiting hop or lowest form, from r²SCAN's vibrations of those, with thermal expansion, as used, THz": {"PBEsol": 170.0, "RPBE": 170.0}, "log10 of the passages over one such saddle each way, per second, over the number of defects in the lowest form": {"100 °C": {"r²SCAN": -30.5, "PBEsol": -25.9, "RPBE": -22.9, "spread": 7.6}, "300 °C": {"r²SCAN": -14.9, "PBEsol": -11.9, "RPBE": -10.0, "spread": 4.9}, "400 °C": {"r²SCAN": -10.6, "PBEsol": -8.0, "RPBE": -6.4, "spread": 4.2}}}, "log10 of the defect's own diffusion coefficient at 300 °C, in cm²/s": {"r²SCAN": -30.6, "PBEsol": -27.4, "RPBE": -25.6}, "limiting saddle, in r²SCAN": {"moving atoms": [{"element": "Ir", "off the straight line": 0.41, "neighbours": {"Al": "2 at 2.40, 1 at 2.47, 1 at 2.59, 1 at 2.63, 2 at 2.66, 1 at 2.67"}}, {"element": "Al", "off the straight line": 0.13, "neighbours": {"Al": "1 at 2.70, 1 at 2.72, 2 at 2.76, 1 at 2.82, 1 at 2.84, 2 at 2.95, 2 at 2.99", "Ir": "2 at 2.99, 1 at 3.01"}}, {"element": "Al", "off the straight line": 0.48, "neighbours": {"Al": "1 at 2.57, 1 at 2.62, 1 at 2.67, 1 at 2.76, 1 at 2.81, 1 at 2.85, 1 at 2.86, 1 at 2.98", "Ir": "1 at 2.63"}}, {"element": "Al", "off the straight line": 0.15, "neighbours": {"Ir": "1 at 2.47, 2 at 2.49", "Al": "2 at 2.72, 1 at 2.83, 1 at 2.85, 1 at 3.04, 1 at 3.07"}}, {"element": "Al", "off the straight line": 0.05, "neighbours": {"Al": "1 at 2.64, 1 at 2.66, 1 at 2.69, 2 at 2.75, 1 at 2.81, 1 at 2.84, 1 at 2.87, 1 at 3.21, 1 at 3.24", "Ir": "1 at 2.67, 1 at 3.08"}}], "structure": {"elements, in order": "Al143Ir47", "positions": [[0.0005, -0.0806, 1.8963], [0.0097, 0.136, 5.6451], [2.1585, 1.3052, 0.6665], [1.9136, 1.4138, 3.3517], [-0.0654, 2.4939, 6.8731], [0.005, -0.0137, 9.6419], [-0.0029, 0.0644, 13.4849], [0.0908, 2.5988, 12.2566], [2.0905, 1.299, 8.3572], [2.1226, 1.2322, 10.9944], [-0.0148, 2.3848, 14.839], [6.2978, -3.724, 1.9591], [6.3734, -3.7736, 5.7733], [6.4293, -1.2941, 4.5075], [8.4083, -2.5502, 0.6253], [8.6263, -2.4806, 3.3575], [6.5122, -1.2684, 7.1328], [6.4537, -3.6671, 9.645], [6.3886, -3.7064, 13.4947], [6.4591, -1.1965, 12.2455], [8.668, -2.4276, 8.3674], [8.5903, -2.4337, 11.0185], [6.3676, -1.2621, 14.8624], [4.2335, 0.0527, 2.0242], [4.3641, -0.0665, 5.8689], [4.2982, 2.3344, 4.4946], [6.4651, 1.1552, 0.6494], [6.5183, 1.1624, 3.2518], [4.2979, 2.454, 7.132], [4.2621, 0.0171, 9.6697], [4.291, 0.0455, 13.5133], [4.1627, 2.5683, 12.243], [6.4343, 1.2134, 8.3628], [6.3661, 1.2791, 11.0178], [4.3803, 2.4137, 14.867], [2.0963, 3.8488, 1.8089], [2.1629, 3.6117, 5.7966], [2.3119, 6.0829, 4.6765], [4.2911, 4.8555, 0.5009], [4.3466, 4.79, 3.2697], [1.9447, 6.2374, 7.2156], [2.1203, 3.7207, 9.7251], [2.1945, 3.823, 13.9903], [2.1267, 6.1682, 12.5002], [4.2154, 4.9459, 8.3584], [4.2401, 4.9878, 10.9809], [1.9489, 6.0835, 15.6998], [-0.0739, 7.6123, 1.2489], [-0.0628, 7.3122, 5.2583], [-0.0324, 9.9935, 4.5099], [2.2046, 8.7535, 0.4645], [1.8291, 8.4642, 3.2337], [-0.0011, 9.6981, 7.1101], [0.0152, 7.3938, 9.6202], [0.0789, 7.4077, 13.9651], [0.0249, 9.8025, 12.2269], [2.1796, 8.6872, 8.3781], [2.1227, 8.5612, 10.9853], [0.0104, 9.9471, 14.8359], [10.604, -3.7849, 2.0961], [10.7209, -3.6319, 5.4183], [11.1519, -1.3394, 2.6439], [-0.2373, 4.6905, 0.7236], [-0.0271, 3.9691, 3.6708], [10.7787, -1.2595, 6.8195], [10.7017, -3.6873, 9.7556], [10.6747, -3.6664, 13.6777], [10.7485, -1.1804, 12.3957], [-0.0721, 4.8598, 8.4131], [0.0365, 5.0471, 11.0638], [10.6177, -1.1524, 15.2096], [8.7411, -0.1513, 1.8215], [8.6872, -0.0825, 5.6341], [8.6222, 2.4592, 4.4929], [10.5865, 1.4373, 0.5453], [10.7449, 1.2292, 3.2679], [8.57, 2.4142, 7.1081], [8.5476, 0.0094, 9.7153], [8.6024, -0.0221, 13.6968], [8.6068, 2.4061, 12.2193], [10.6675, 1.1524, 8.3371], [10.7284, 1.199, 10.9759], [8.4959, 2.5423, 14.8403], [6.4392, 3.6566, 1.8935], [6.4416, 3.6308, 5.7756], [6.3754, 6.1603, 4.5173], [8.5459, 4.9963, 0.6234], [8.4951, 4.9439, 3.2636], [6.3979, 6.1058, 7.1345], [6.3964, 3.7201, 9.6502], [6.4661, 3.6708, 13.4454], [6.356, 6.2092, 12.2217], [8.583, 4.9296, 8.3511], [8.5246, 4.9294, 11.0007], [6.4055, 6.1276, 14.8389], [3.9325, 7.19, 1.8682], [4.232, 7.3651, 5.9114], [4.1125, 9.7825, 4.4631], [6.2926, 8.5671, 0.633], [6.2638, 8.5889, 3.2431], [4.2833, 9.8782, 7.0997], [4.302, 7.4242, 9.6957], [4.1759, 7.3658, 13.7323], [4.2396, 9.8206, 12.204], [6.4436, 8.6345, 8.3435], [6.4403, 8.6754, 10.9972], [4.2925, 9.9424, 14.8213], [2.129, 11.0717, 1.9919], [2.0988, 11.129, 5.8524], [2.1666, -1.1674, 4.4922], [4.2164, -2.4108, 0.6275], [4.2466, -2.4775, 3.2739], [2.0995, -1.1849, 7.1275], [2.158, 11.0989, 9.7209], [2.1356, 11.199, 13.5373], [2.1494, -1.2042, 12.2351], [4.2729, -2.447, 8.352], [4.3148, -2.4574, 11.0006], [2.1181, -1.1399, 14.8717], [10.6263, 3.7576, 1.9886], [10.6976, 3.777, 5.8715], [10.6311, 6.2082, 4.505], [0.0006, 12.3282, 0.6115], [-0.0076, 12.3922, 3.2536], [10.7424, 6.2474, 7.1321], [10.6837, 3.6744, 9.6806], [10.7025, 3.7412, 13.5438], [10.6677, 6.1804, 12.237], [0.0098, 12.2715, 8.338], [-0.0027, 12.3307, 10.9938], [10.6893, 6.2182, 14.8689], [8.4834, 7.4514, 2.0166], [8.4867, 7.3853, 5.8643], [8.517, -5.0188, 4.4741], [10.6256, -6.1689, 0.6846], [10.9388, -6.1008, 3.3959], [8.6258, -4.8682, 7.1142], [8.5765, 7.4095, 9.6875], [8.5131, 7.412, 13.5409], [8.5962, -4.9011, 12.2523], [10.7138, -6.1021, 8.3848], [10.7389, -6.1535, 11.0231], [8.4741, -4.9768, 14.8739], [-0.0136, 2.3013, 1.8243], [2.2779, 1.1602, 5.8578], [0.0053, 2.4593, 9.6932], [2.1579, 1.2881, 13.565], [6.3549, -1.2337, 1.9397], [8.4662, -2.5434, 5.8594], [6.4086, -1.2031, 9.6955], [8.5144, -2.5007, 13.558], [6.5113, 1.1602, 5.7991], [4.2613, 2.4814, 9.6859], [6.4726, 1.2057, 13.5826], [4.276, 2.507, 1.9469], [4.3327, 4.8718, 5.8261], [2.1607, 6.1877, 9.7551], [4.4053, 4.8963, 13.4585], [-0.0576, 10.0136, 1.9226], [2.1086, 8.6542, 5.8416], [0.0173, 9.8621, 9.6635], [2.1616, 8.8023, 13.4407], [13.7832, -1.3925, 2.6961], [0.1141, 4.9269, 5.9628], [10.6896, -1.2224, 9.7167], [-0.0034, 4.9295, 13.6209], [8.5571, 2.4063, 1.9231], [10.7216, 1.3472, 5.8138], [8.5323, 2.4702, 9.6713], [10.6913, 1.3021, 13.4986], [6.3382, 6.1438, 1.9421], [8.5274, 4.9266, 5.8009], [6.4339, 6.1884, 9.669], [8.5678, 4.9558, 13.5639], [4.196, 9.7491, 1.9122], [6.3342, 8.569, 5.7987], [4.3149, 9.8924, 9.6524], [6.3531, 8.6187, 13.5631], [2.1636, -1.2849, 1.9316], [4.2657, -2.5137, 5.8065], [2.1428, -1.2381, 9.6956], [4.2847, -2.4041, 13.5605], [10.5886, 6.1829, 1.9388], [0.0008, 12.4327, 5.7879], [10.6888, 6.1432, 9.6896], [-0.001, 12.421, 13.5478], [8.4233, -4.8983, 1.9163], [10.5815, -6.1921, 5.8733], [8.5735, -4.9223, 9.7051], [10.6435, -6.1466, 13.5701]]}}}, "along c": {"the hops in one period of r²SCAN's route, each in some orientation and sense": [12, 9, 4, 2, 12, 9, 4, 2], "limiting hop": {"r²SCAN": 12, "PBEsol": 12, "RPBE": 12}, "migration barrier, eV": {"r²SCAN": 3.77, "PBEsol": 3.16, "RPBE": 3.01, "spread": "0.75 eV, or 23% of their mean size"}, "form 1 isn't on this route, whose barrier from its own lowest form is, in eV": {"r²SCAN": 3.66, "PBEsol": 3.06, "RPBE": 2.9}, "r²SCAN migration volume": 2.9, "rates": {"r²SCAN unstable mode, i THz": 2.2, "r²SCAN Vineyard prefactor from form 1, in the fixed cell, THz": 930.0, "modes too soft to be harmonic, which count as 1.0 THz, with a slightly unstable one negative": [0.5], "prefactor with thermal expansion, as used, THz": 2600.0, "log10 of the passages over one such saddle each way, per second, over the number of defects in the lowest form": {"100 °C": {"r²SCAN": -35.5, "PBEsol": -27.3, "RPBE": -25.3, "spread": 10.2}, "300 °C": {"r²SCAN": -17.7, "PBEsol": -12.4, "RPBE": -11.1, "spread": 6.6}, "400 °C": {"r²SCAN": -12.8, "PBEsol": -8.3, "RPBE": -7.1, "spread": 5.7}}}, "log10 of the defect's own diffusion coefficient at 300 °C, in cm²/s": {"r²SCAN": -32.6, "PBEsol": -27.3, "RPBE": -25.9}, "limiting saddle, in r²SCAN": {"moving atoms": [{"element": "Ir", "off the straight line": 0.54, "neighbours": {"Al": "2 at 2.38, 1 at 2.46, 1 at 2.55, 1 at 2.60, 1 at 2.64, 1 at 2.73, 1 at 2.94"}}, {"element": "Al", "off the straight line": 0.05, "neighbours": {"Ir": "1 at 2.46, 1 at 2.71", "Al": "1 at 2.72, 1 at 2.75, 3 at 2.84, 1 at 2.87, 2 at 3.15, 1 at 3.19"}}, {"element": "Al", "off the straight line": 1.11, "neighbours": {"Ir": "1 at 2.37, 1 at 2.52, 1 at 2.59", "Al": "1 at 2.55, 1 at 2.70, 1 at 2.76, 1 at 2.78, 1 at 2.82, 1 at 2.87, 1 at 2.94, 1 at 2.99, 1 at 3.04"}}], "structure": {"elements, in order": "Al143Ir47", "positions": [[0.2323, -0.0657, 1.9348], [0.1303, 0.2291, 5.844], [2.1366, 1.5243, 0.7752], [1.5339, 1.5362, 3.876], [-0.3299, 2.6424, 7.0173], [0.0356, 0.0049, 9.6083], [0.0683, -0.0796, 13.7659], [0.0872, 2.3562, 12.2633], [1.8325, 1.4047, 7.8153], [2.15, 1.1498, 10.8835], [-0.0241, 2.4758, 14.8769], [6.3525, -3.6892, 1.956], [6.3967, -3.7121, 5.8043], [6.4666, -1.2332, 4.4941], [8.5678, -2.4909, 0.641], [8.552, -2.5113, 3.2757], [6.1912, -1.1761, 7.0861], [6.3627, -3.6979, 9.709], [6.4838, -3.7473, 13.5637], [6.3509, -1.2298, 12.2378], [8.4262, -2.4203, 8.3489], [8.537, -2.4734, 10.996], [6.4623, -1.2382, 14.8706], [4.495, 0.0316, 1.1564], [3.9695, 0.0183, 5.2619], [4.1293, 2.6031, 4.3701], [6.5918, 1.3485, 0.5566], [6.2007, 1.1554, 3.1718], [4.1844, 2.4016, 7.1047], [4.1927, 0.0195, 9.5221], [4.2482, -0.0975, 13.9006], [4.2329, 2.3411, 12.2575], [6.397, 1.2655, 8.3161], [6.3382, 1.1944, 10.9585], [4.3041, 2.4108, 14.8452], [2.1751, 3.7503, 2.2148], [1.977, 3.4395, 5.7743], [2.0009, 6.0981, 4.4902], [4.2305, 4.888, 0.6292], [4.2999, 5.0999, 3.2569], [2.1158, 6.0808, 7.1115], [2.1412, 3.6263, 9.6564], [2.1495, 3.6934, 13.6182], [2.1313, 6.1139, 12.2624], [4.2524, 4.8634, 8.376], [4.2722, 4.876, 11.0174], [2.1359, 6.2217, 14.9105], [0.0519, 7.3768, 2.0313], [-0.0616, 7.4418, 5.8925], [0.0108, 9.8128, 4.5088], [2.1082, 8.7667, 0.6424], [2.1705, 8.6769, 3.2428], [-0.1075, 9.9092, 7.1307], [-0.016, 7.3593, 9.7232], [0.0151, 7.4069, 13.5518], [0.0517, 9.8885, 12.2202], [2.0826, 8.5931, 8.3504], [2.1569, 8.5717, 11.0049], [-0.0492, 9.8655, 14.8426], [10.6177, -3.7408, 2.1419], [10.6898, -3.6948, 5.369], [10.6421, -1.141, 4.4898], [0.034, 4.9277, 0.7377], [-0.1533, 4.6479, 3.447], [10.6361, -1.3743, 7.1183], [10.6433, -3.6975, 9.6334], [10.7371, -3.7341, 13.5103], [10.6884, -1.2382, 12.244], [-0.0031, 4.9479, 8.4256], [-0.0079, 4.8561, 11.0366], [10.723, -1.299, 14.885], [8.5666, 0.0171, 1.9895], [8.4619, 0.0289, 5.8892], [8.4052, 2.4216, 4.4546], [10.7071, 1.1612, 0.6184], [10.6691, 1.2998, 3.2422], [8.5792, 2.5435, 7.1049], [8.5069, 0.0051, 9.6998], [8.5648, -0.0377, 13.5593], [8.4874, 2.4125, 12.2017], [10.6446, 1.1647, 8.3538], [10.6874, 1.244, 10.9963], [8.6293, 2.5093, 14.8283], [6.4395, 3.7509, 1.9879], [6.3153, 3.6616, 5.8021], [6.447, 6.1774, 4.4948], [8.52, 4.9914, 0.633], [8.6431, 4.9313, 3.2695], [6.3038, 6.1441, 7.1187], [6.4404, 3.7059, 9.6903], [6.3859, 3.6831, 13.5398], [6.4216, 6.1533, 12.2335], [8.5393, 4.9907, 8.3532], [8.583, 4.9221, 11.0022], [6.367, 6.1562, 14.8692], [4.3032, 7.5, 1.8415], [4.1831, 7.378, 5.7186], [4.2208, 10.0003, 4.462], [6.5292, 8.6169, 0.6038], [6.3759, 8.6649, 3.2479], [4.2536, 9.792, 7.1037], [4.2639, 7.3489, 9.6432], [4.2602, 7.4032, 13.4958], [4.2436, 9.9168, 12.214], [6.4375, 8.6409, 8.3484], [6.3654, 8.6211, 10.9912], [4.3227, 9.7933, 14.8402], [2.1089, 11.5285, 1.9322], [2.0928, 11.0775, 5.9398], [1.9167, -1.5227, 4.5132], [4.3366, -2.5832, 0.4878], [4.3136, -2.1897, 3.2212], [2.1574, -1.1617, 7.1754], [2.1253, 11.0289, 9.7311], [2.142, 11.1803, 13.7095], [2.1652, -1.2198, 12.4368], [4.2159, -2.55, 8.3762], [4.2241, -2.3954, 10.9794], [2.167, -1.0499, 15.5739], [10.6777, 3.6742, 1.8092], [10.6324, 3.7681, 5.6766], [10.6944, 6.3739, 4.4975], [-0.0388, 12.3232, 0.5184], [-0.2306, 12.209, 3.2852], [10.7322, 6.1932, 7.1214], [10.6961, 3.7009, 9.6404], [10.639, 3.6758, 13.4639], [10.739, 6.1785, 12.2481], [0.0325, 12.3289, 8.3912], [0.0402, 12.3678, 10.9939], [10.6545, 6.1731, 14.8761], [8.6625, 7.4414, 2.089], [8.456, 7.3708, 5.9082], [8.626, -5.0756, 4.4083], [10.7494, -6.1737, 0.832], [11.4886, -5.8628, 3.6918], [8.6012, -4.8465, 7.0871], [8.5385, 7.4099, 9.7362], [8.5625, 7.3804, 13.5721], [8.5465, -4.9593, 12.2419], [10.6245, -6.1831, 8.4299], [10.7203, -6.1531, 11.0393], [8.6624, -4.9535, 14.8796], [0.0206, 2.5456, 1.8685], [-0.0323, 2.4707, 9.7055], [2.1375, 1.2459, 13.5674], [6.5132, -1.2623, 1.9184], [8.5042, -2.4331, 5.8088], [6.3581, -1.2206, 9.6516], [8.6129, -2.5074, 13.5457], [4.3627, 2.5227, 1.8548], [6.2344, 1.186, 5.7365], [4.3388, 2.4836, 9.7226], [6.4669, 1.2283, 13.4927], [2.2358, 6.2179, 1.9472], [4.19, 4.9059, 5.8179], [2.1249, 6.1121, 9.7026], [4.2666, 4.9484, 13.5628], [0.0268, 9.8857, 1.9419], [2.0732, 8.658, 5.8098], [-0.0121, 9.8158, 9.665], [2.1373, 8.6719, 13.5648], [10.6985, -1.1861, 1.9398], [-0.0321, 5.034, 5.9147], [10.6386, -1.2327, 9.6896], [0.0249, 4.9465, 13.584], [8.5657, 2.4966, 1.9028], [10.6013, 1.2918, 5.7962], [8.5622, 2.4713, 9.6481], [10.681, 1.2097, 13.5563], [6.4559, 6.2259, 1.9457], [8.4371, 4.8982, 5.8067], [6.4206, 6.1609, 9.6741], [8.5156, 4.9186, 13.5586], [4.1692, 9.9821, 1.9206], [6.3141, 8.6058, 5.8008], [4.259, 9.8046, 9.6587], [6.4269, 8.5826, 13.5437], [2.6696, -0.2615, 2.6439], [4.2267, -2.4847, 5.8395], [2.1272, -1.3311, 9.7586], [4.3798, -2.5829, 13.4535], [10.776, 6.1206, 1.9423], [-0.0396, 12.3779, 5.8645], [10.6855, 6.1798, 9.6884], [-0.0868, 12.2566, 13.4677], [8.4251, -4.9179, 1.89], [10.5383, -6.2017, 5.9354], [8.5008, -4.9221, 9.6948], [10.7216, -6.2066, 13.6063]]}}}}, "in a cell of 144 sites, which isn't used": {"migration barrier, eV": {"in the basal plane": {"r²SCAN": 3.45, "PBEsol": 2.8, "RPBE": 2.67}, "along c": {"r²SCAN": 3.45, "PBEsol": 2.8, "RPBE": 2.67}}}, "for reference, copper's vacancy, calculated alike": {"migration barrier, eV": {"r²SCAN": 0.81, "PBEsol": 0.82, "RPBE": 0.69}}, "doubts": ["Some of these results are doubtful; see the notes after them."], "notes_on_the_results": {"doubts": ["The potential's search left paths untried or unsettled that might be lower.", "From r²SCAN with 144 sites to r²SCAN with the 192 that are used, its barrier along c goes from 3.45 to 3.77 eV. That may come from the cell, or from a form or route that one search missed.", "The crystal distorts easily: one vacancy or antisite can shift half of the bulk cell's atoms by about 0.07 Å or more, so its defects' energies and entropies may depend on the cell more than most crystals' do.", "In r²SCAN, PBEsol and RPBE one defect would take over 5% of the sites (stoichiometric) at some temperature up to 400 °C, so the dilute model gives no values there."]}, "run_times": ["r²SCAN relaxation of the crystal, and its stresses in each functional, in our DFT code (8 atoms): 67 s on 16 vCPUs (AMD EPYC).", "r²SCAN relaxation in our DFT code (144 atoms): 7 s on one H200.", "r²SCAN single point, with a search for lower electronic states, in our DFT code (144 atoms): 22 s on one H200.", "PBEsol single point, with a search for lower electronic states, in our DFT code (144 atoms): 13 s on one H200.", "RPBE single point, with a search for lower electronic states, in our DFT code (144 atoms): 13 s on one H200.", "r²SCAN vibrations in our DFT code, 2 runs (144 atoms): 16 s each on one H200.", "search for forms and paths on a learned potential, 2 runs (142 to 190 atoms): 18,146 to 22,292 s each on 16 vCPUs (AMD EPYC).", "r²SCAN single points on proposed structures in our DFT code, 16 runs (142 to 190 atoms): 10 to 31 s each on one H100.", "r²SCAN relaxation in our DFT code, 30 runs (142 to 192 atoms): 10 to 28 s each on one H100.", "r²SCAN climbing-image elastic band in our DFT code, 30 runs (142 to 190 atoms): 36 to 154 s each on one H100.", "r²SCAN single point, with a search for lower electronic states, in our DFT code, 33 runs (142 to 192 atoms): 24 to 56 s each on one H100.", "PBEsol single point, with a search for lower electronic states, in our DFT code, 33 runs (142 to 192 atoms): 13 to 24 s each on one H100.", "RPBE single point, with a search for lower electronic states, in our DFT code, 33 runs (142 to 192 atoms): 15 to 29 s each on one H100.", "r²SCAN vibrations, for some of the atoms, in our DFT code, 66 runs (142 to 190 atoms): 172 to 269 s each on one H100.", "r²SCAN vibrations in our DFT code, 2 runs (192 atoms): 22 to 24 s each on one H100.", "search for forms and paths on a learned potential (190 atoms): 10,829 s on 32 vCPUs (Intel Xeon)."]}